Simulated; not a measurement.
{"formula": "Li5Pt2Si", "space_group": "P-4m2", "property": "Bader charges", "method": {"name": "r²SCAN, with Bader's analysis of the density", "program": "our DFT code", "known_error": "In our tests on over 100 crystals, our DFT code's and VASP's mean charges of an element differed by 0.01 e in the median, and by about 0.3 e at most, in perchlorates, where our DFT code's match a calculation with all the electrons."}, "notes": ["A Bader charge is not an oxidation state: in a salt it's usually smaller, and in an alloy it also counts how the atoms share the space.", "Our own script averages the atoms' charges, and gives any maximum of the density on a bond between two like atoms of a non-metal or metalloid to those atoms.", "Electrons between the atoms, as in an electride, count as an atom's unless the density has a maximum there.", "The values leave out spin–orbit coupling."], "values": {"mean_charges_e": {"Li": 0.84, "Pt": -2.34, "Si": 0.47}, "mean_basin_volumes_Å3": {"Li": 3.4, "Pt": 37.1, "Si": 15.4}}, "structure": {"cell": {"a": 4.305, "c": 5.746}, "sites": [["Li", "1a", 0, 0, 0], ["Li", "1b", 0.5, 0.5, 0], ["Li", "1c", 0.5, 0.5, 0.5], ["Li", "2g", 0, 0.5, 0.2331], ["Pt", "2g", 0, 0.5, 0.71], ["Si", "1d", 0, 0, 0.5]], "relaxed_in": "r²SCAN", "starting_structure": "a guess, made by putting other elements into another crystal's structure, and relaxing or resizing it with learned potentials"}, "ground_state": {"method": "r²SCAN", "program": "our DFT code", "energy_above_hull_meV_per_atom": 5, "magnetic_order": "none"}, "run_times": {"this_property": ["Our DFT code, r²SCAN single point with Bader charges (8 atoms, 768 k-points): 8 s on 4 vCPUs (AMD EPYC)."]}}